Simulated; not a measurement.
{"formula": "La2Rh4Ge3", "space_group": "Cmce", "property": "plasma frequency and Fermi velocity", "method": {"name": "r²SCAN", "program": "The DFT code and BoltzTraP2 26.3.1", "known_error": "In our tests on 28 metals, its plasma frequencies missed the measured ones by 13% in the median and were mostly too high, most of all in the magnets Fe and FeSn, at 1.7 and 2.6 times the measured."}, "notes": ["BoltzTraP2 interpolated the bands from 840 irreducible k-points. The sums over the Fermi surface are at 300 K, without spin–orbit coupling. The plasma frequency is Drude's, unscreened. All electrons are taken to have one mean free path λ, which isn't calculated. Correlations that make electrons heavier are left out."], "structure": {"cell": {"a": 5.772, "b": 15.51, "c": 7.281}, "sites": [["La", "8f", 0, 0.1067, 0.419], ["Rh", "8e", 0.25, 0.429, 0.25], ["Rh", "8f", 0, 0.1821, 0.0182], ["Ge", "4a", 0, 0, 0], ["Ge", "8e", 0.25, 0.2679, 0.25]], "relaxed_in": "r²SCAN", "starting_structure": "a guess, made by putting other elements into a known structure and scaling its cell"}, "values": {"plasma_frequency_eV": 2.52, "rms_fermi_velocity_1e5_m_per_s": 3.23, "resistivity_times_mean_free_path_1e-16_ohm_m2": 27.1, "lowest_plasma_frequency_eV": 2.03, "highest_plasma_frequency_eV": 2.87, "resistivity_times_mean_free_path_along_best_axis_1e-16_ohm_m2": 22.5, "resistivity_times_mean_free_path_along_worst_axis_1e-16_ohm_m2": 39.2}, "ground_state": {"method": "r²SCAN", "program": "dft", "energy_above_hull_meV_per_atom": 79, "magnetic_order": "none"}, "notes_on_the_results": {"notes": ["The plasma frequency is 2.87 eV along b, 2.59 along c and 2.03 along a, with a root mean square of 2.52. On their own k-mesh, these sums have 0.42 states per eV and atom at the Fermi level.", "The resistivity times λ is 22.5 × 10⁻¹⁶ Ω m² along b, 24.6 along c and 39.2 along a, with a harmonic mean of 27.1."]}, "run_times": {"this_property": ["r²SCAN single point with band energies, 8 runs (18 atoms, 160 k-points): from 25 s (bands at 50 k-points) to 99 s (bands at 320 k-points) on 16 vCPUs (Intel Xeon), summing to 8.8 min.", "BoltzTraP2, band interpolation and Boltzmann transport, 4 runs (18 atoms, 7 bands): from 3 s (50 irreducible k-points) to 6 s (840 irreducible k-points) on 4 vCPUs (AMD EPYC), summing to 16 s.", "Together these used 2.4 vCPU-hours."]}}